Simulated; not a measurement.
{"material": "I-42m Cu₂CdSnS₄(001) on P6₃mc InN(10-10)", "family": "junctions of semiconductors and insulators", "design": {"substrate": "InN", "film": "Cu2CdSnS4", "fit": 1}, "method": "One abrupt interface between two stoichiometric slabs in vacuum, at 0 K, with the film strained to the substrate. Indices are on the axes of each space group's standard setting. Each crystal was relaxed beforehand in r²SCAN+rVV10 in VASP. The learned potential PET-MAD ranked its faces and endings, and with D3 chose the arrangement, and but for magnetic metals and some other magnets set the film's thinning and inner displacements and each slab's far face, which DFT holds as they are. r²SCAN+rVV10 in our DFT code (PAW, 480 eV, dipole correction) relaxed up to 6 Å on each side of the interface, and the same atoms of each slab alone, for up to three pairs of endings. The values are those of the pair with the highest work of separation less the cost of its two cuts, which is the potential's less what the bare slabs gain in DFT. Band edges are those of the unstrained bulk crystals in HSE06, plus any spin–orbit shift from r²SCAN in VASP, lined up by the atoms' potentials in each slab's middle, and followed to the interface along any field there.", "check_against_measurements": {"summary": "The valence offsets were compared with published measurements on 103 pairs, whatever face was measured, and the conduction offsets on 40, many of them derived from measured gaps. They were 0.91 and 0.93 eV off (root mean square). Half of the valence offsets were within 0.38 eV, but 19 missed by over 1 eV, and the worst by 3.9 eV. Sorted afterwards, those with a face that is said to be made neutral by a partly filled plane, or with a warning of a field, did no better than predicting no change, and those with a gap of over 6 eV were about 1.2 eV off. The work and the dipole are unchecked. About a fifth of the library was added after this comparison: most of its magnets, ordered alloys and semimetals, every crystal of over 24 atoms, and those with Pr, Nd or a noble gas.", "properties": {"valence offset": {"bar": "missed, with a mean error in a change of 0.92 eV, against a bar of 0.35 and 1.76 for predicting no change", "least_change_taken_as_resolved": "0.95 eV"}, "conduction offset": {"bar": "missed, with a mean error in a change of 0.70 eV, against a bar of 0.35 and 1.42 for predicting no change", "least_change_taken_as_resolved": "0.95 eV"}}}, "warnings": ["Nothing tests how far the two crystals would react in time, or whether this interface could be grown. Other faces, endings or oxygen contents can give very different values."], "caution": "Some of these results are doubtful; see the notes after them.", "substrate": {"formula": "InN", "space_group": "P6_3mc", "lattice_lengths_A": [3.54, 3.54, 5.723], "face": "(10-10)", "cells_in_the_ending": 1, "outer_planes_before_relaxing": "InN, InN at 1.0 Å", "on_the_relaxed_bare_face": "each element's outermost atom lies at a depth of 0.0 Å for N and 0.3 Å for In", "hse06_gap_eV": 0.68, "r2scan_rvv10_gap_without_spin_orbit_coupling_eV": 0.04, "spin_orbit_coupling_included": true, "bare_ionisation_energy_eV": 5.9, "bare_electron_affinity_eV": 5.21}, "film": {"formula": "Cu2CdSnS4", "space_group": "I-42m", "lattice_lengths_A": [5.559, 5.559, 10.857], "face": "(001)", "cells_in_the_ending": 1, "outer_planes_before_relaxing": "Cu, S₂ at 1.2 Å, CdSn at 2.7 Å (the cut goes through a plane of Cu₂, and leaves it partly filled, with Cu)", "on_the_relaxed_bare_face": "each element's outermost atom lies at a depth of 0.0 Å for Cu, 0.1 Å for S, 1.6 Å for Cd and 1.6 Å for Sn", "note": "The lattice lengths are the unstrained crystal's, and the bare levels the strained film's.", "hse06_gap_eV": 1.07, "r2scan_rvv10_gap_without_spin_orbit_coupling_eV": 0.29, "spin_orbit_coupling_included": true, "bare_ionisation_energy_eV": 5.61, "bare_electron_affinity_eV": 4.54}, "fit": "2 cells of Cu₂CdSnS₄(001) on 3 of InN(10-10), with [010] along [0001], in 60.8 Å² and 176 atoms; the film is strained by +2.9% and −4.5% in the plane and +1.2% along its normal", "values": {"valence_offset_eV": 0.31, "conduction_offset_eV": 0.7, "work_of_separation_J_per_m2": 1.07, "shortest_distance_across_A": 1.91, "interface_dipole_eV": 0.03, "alignment": "staggered (type II), with the lower conduction edge in InN and the higher valence edge in Cu₂CdSnS₄"}, "standard_errors": {"valence_offset_eV": 0.2, "conduction_offset_eV": 0.2, "interface_dipole_eV": 0.2}, "definitions": {"valence_offset_eV": "The film's valence edge less the substrate's.", "conduction_offset_eV": "The film's conduction edge less the substrate's.", "work_of_separation_J_per_m2": "The energy to part the interface into two relaxed slabs, with the film still strained.", "shortest_distance_across_A": "The shortest distance between an atom of the substrate and one of the film.", "interface_dipole_eV": "How far joining raises the film's levels against the substrate's, from where a common vacuum level puts them.", "standard_errors": "Rough allowances for tied endings, a field in a slab, charge in r²SCAN's bands or a semimetal's gap on the k-mesh. They aren't statistical, and leave out the method's own error."}, "search": ["the learned potential PET-MAD, with D3's dispersion, relaxed 32 placings, and has a work of separation of 1.01 J/m² for this one", "InN ends, before relaxing and in one cell of its face, in InN, InN at 1.0 Å", "Cu₂CdSnS₄ ends, before relaxing and in one cell of its face, in Cu, S₂ at 1.2 Å, CdSn at 2.7 Å (the cut goes through a plane of Cu₂, and leaves it partly filled, with Cu)"], "other_endings": [], "bonding": "shortest distance across 1.91 Å (Cu–N, the film's atom first); contacts within 1.17 times their covalent radii and 0.7 Å of both atoms' shortest: Cu–N 3.3 per nm² at 1.91–1.94 Å, S–In 3.3 per nm² at 2.80–2.85 Å", "structure": {"cell_A": [[0.0, 5.723, 0.0], [-10.621, 0.0, 0.0], [0.0, 0.0, 64.0]], "symbols": "In N In N In N In N In N In N In N In N In N In N In N In N In N In N In N In N In N In N In N In N In N In N In N In N In N In N In N In N In N In N In N In N In N In N In N In N In N In N In N In N In N In N In N In N In N In N In N In N Cu S S Cd Sn S S Cu Cu S S Cd Sn S S Cu Cu S S Cd Sn S S Cu Cu S S Cd Sn S S Cu Cu S S Cd Sn S S Cu Cu S S Cd Sn S S Cu Cu S S Cd Sn S S Cu Cu S S Cd Sn S S Cu Cu S S Cd Sn S S Cu Cu S S Cd Sn S S Cu", "substrate_atoms": 96, "positions_from_the_learned_potential_A": [[-5.31, 5.55, 7.29], [-5.31, 3.54, 7.0], [-7.08, 2.88, 7.93], [-7.08, 0.72, 8.01], [-3.54, 5.71, 10.12], [-3.54, 3.56, 10.05], [-5.31, 2.89, 11.06], [-5.31, 0.71, 11.08], [-5.31, 0.01, 13.12], [-5.31, 3.57, 13.12], [-7.08, 2.87, 14.14], [-7.08, 0.7, 14.14], [-3.54, 0.01, 16.19], [-3.54, 3.57, 16.19], [-5.31, 2.87, 17.21], [-5.31, 0.7, 17.21], [-5.31, 0.01, 19.25], [-5.31, 3.57, 19.25], [-7.08, 2.87, 20.27], [-7.08, 0.7, 20.27], [-3.54, 0.01, 22.32], [-3.54, 3.57, 22.32], [-5.31, 2.87, 23.34], [-5.31, 0.7, 23.34], [-5.32, 0.01, 25.38], [-5.31, 3.56, 25.4], [-7.09, 2.86, 26.39], [-7.09, 0.7, 26.4], [-3.48, 5.71, 28.39], [-3.52, 3.54, 28.47], [-5.3, 2.8, 29.34], [-5.29, 0.68, 29.29], [-1.77, 5.55, 7.29], [-1.77, 3.54, 7.0], [-3.54, 2.88, 7.93], [-3.54, 0.72, 8.01], [-0.0, 5.71, 10.12], [-0.0, 3.56, 10.05], [-1.77, 2.89, 11.06], [-1.77, 0.71, 11.08], [-1.77, 0.01, 13.12], [-1.77, 3.57, 13.12], [-3.54, 2.87, 14.14], [-3.54, 0.7, 14.14], [-0.0, 0.01, 16.19], [-0.0, 3.57, 16.19], [-1.77, 2.87, 17.21], [-1.77, 0.7, 17.21], [-1.77, 0.01, 19.25], [-1.77, 3.57, 19.25], [-3.54, 2.87, 20.27], [-3.54, 0.7, 20.27], [-0.0, 0.01, 22.32], [-0.0, 3.57, 22.32], [-1.77, 2.87, 23.34], [-1.77, 0.7, 23.34], [-1.76, 0.01, 25.36], [-1.76, 3.56, 25.4], [-3.53, 2.84, 26.38], [-3.54, 0.69, 26.35], [-0.05, 0.04, 28.44], [-0.01, 3.6, 28.5], [-1.76, 2.74, 29.38], [-1.79, 0.67, 29.41], [-8.85, 5.55, 7.29], [-8.85, 3.54, 7.0], [-0.0, 2.88, 7.93], [-0.0, 0.72, 8.01], [-7.08, 5.71, 10.12], [-7.08, 3.56, 10.05], [-8.85, 2.89, 11.06], [-8.85, 0.71, 11.08], [-8.85, 0.01, 13.12], [-8.85, 3.57, 13.12], [-10.62, 2.87, 14.14], [-10.62, 0.7, 14.14], [-7.08, 0.01, 16.19], [-7.08, 3.57, 16.19], [-8.85, 2.87, 17.21], [-8.85, 0.7, 17.21], [-8.85, 0.01, 19.25], [-8.85, 3.57, 19.25], [-10.62, 2.87, 20.27], [-10.62, 0.7, 20.27], [-7.08, 0.01, 22.32], [-7.08, 3.57, 22.32], [-8.85, 2.87, 23.34], [-8.85, 0.7, 23.34], [-8.85, 0.01, 25.38], [-8.85, 3.57, 25.4], [-10.62, 2.87, 26.41], [-10.62, 0.71, 26.38], [-7.1, 0.03, 28.46], [-7.07, 3.59, 28.48], [-8.84, 2.9, 29.41], [-8.86, 0.79, 29.37], [-9.96, 0.38, 57.0], [-0.71, 4.49, 56.95], [-8.57, 1.97, 56.95], [-7.3, 0.37, 55.42], [-9.96, 3.23, 55.4], [-0.62, 1.85, 53.85], [-8.66, 4.6, 53.85], [-7.3, 3.22, 52.64], [-9.95, 0.36, 52.69], [-8.6, 1.75, 51.45], [-0.69, 4.71, 51.45], [-9.96, 3.23, 49.9], [-7.3, 0.37, 49.92], [-8.59, 4.72, 48.38], [-0.7, 1.74, 48.38], [-9.96, 0.37, 47.14], [-7.3, 3.23, 47.19], [-0.63, 4.61, 45.95], [-8.66, 1.85, 45.96], [-7.3, 0.37, 44.41], [-9.96, 3.23, 44.43], [-0.62, 1.86, 42.89], [-8.67, 4.6, 42.89], [-7.3, 3.23, 41.65], [-9.95, 0.37, 41.7], [-8.6, 1.75, 40.46], [-0.69, 4.71, 40.46], [-9.96, 3.23, 38.92], [-7.3, 0.37, 38.93], [-8.59, 4.72, 37.39], [-0.7, 1.74, 37.39], [-9.94, 0.38, 36.17], [-7.3, 3.23, 36.2], [-0.63, 4.65, 34.97], [-8.62, 1.81, 34.95], [-2.04, 0.35, 33.39], [-9.97, 3.21, 33.5], [-0.64, 1.88, 31.96], [-8.71, 4.44, 31.82], [-9.63, 0.65, 31.13], [-4.65, 0.38, 57.0], [-6.02, 4.49, 56.95], [-3.26, 1.97, 56.95], [-1.99, 0.37, 55.42], [-4.64, 3.23, 55.4], [-5.93, 1.85, 53.85], [-3.35, 4.6, 53.85], [-1.98, 3.22, 52.64], [-4.64, 0.36, 52.69], [-3.29, 1.75, 51.45], [-6.0, 4.71, 51.45], [-4.65, 3.23, 49.9], [-1.99, 0.37, 49.92], [-3.28, 4.72, 48.38], [-6.01, 1.74, 48.38], [-4.64, 0.37, 47.14], [-1.99, 3.23, 47.19], [-5.94, 4.61, 45.95], [-3.35, 1.85, 45.96], [-1.99, 0.37, 44.41], [-4.64, 3.23, 44.43], [-5.93, 1.86, 42.89], [-3.36, 4.6, 42.89], [-1.99, 3.23, 41.65], [-4.64, 0.37, 41.7], [-3.29, 1.75, 40.46], [-6.0, 4.71, 40.46], [-4.65, 3.23, 38.92], [-1.99, 0.37, 38.93], [-3.28, 4.72, 37.39], [-6.01, 1.74, 37.39], [-4.65, 0.36, 36.17], [-1.97, 3.25, 36.21], [-5.99, 4.67, 34.97], [-3.34, 1.84, 35.01], [-7.34, 0.32, 33.3], [-4.65, 3.24, 33.54], [-5.92, 1.95, 31.97], [-3.34, 4.49, 31.94], [-4.79, 0.09, 31.03]], "relaxed_positions_A": [[-5.31, 5.55, 7.29], [-5.31, 3.54, 7.0], [-7.08, 2.88, 7.93], [-7.08, 0.72, 8.01], [-3.54, 5.71, 10.12], [-3.54, 3.56, 10.05], [-5.31, 2.89, 11.06], [-5.31, 0.71, 11.08], [-5.31, 0.01, 13.12], [-5.31, 3.57, 13.12], [-7.08, 2.87, 14.14], [-7.08, 0.7, 14.14], [-3.54, 0.01, 16.19], [-3.54, 3.57, 16.19], [-5.31, 2.87, 17.21], [-5.31, 0.7, 17.21], [-5.31, 0.01, 19.25], [-5.31, 3.57, 19.25], [-7.08, 2.87, 20.27], [-7.08, 0.7, 20.27], [-3.54, 0.01, 22.32], [-3.54, 3.57, 22.32], [-5.31, 2.87, 23.34], [-5.31, 0.7, 23.34], [-5.33, 0.01, 25.38], [-5.32, 3.56, 25.39], [-7.09, 2.86, 26.4], [-7.09, 0.71, 26.39], [-3.5, 5.71, 28.39], [-3.54, 3.55, 28.46], [-5.32, 2.82, 29.39], [-5.29, 0.7, 29.29], [-1.77, 5.55, 7.29], [-1.77, 3.54, 7.0], [-3.54, 2.88, 7.93], [-3.54, 0.72, 8.01], [-0.0, 5.71, 10.12], [-0.0, 3.56, 10.05], [-1.77, 2.89, 11.06], [-1.77, 0.71, 11.08], [-1.77, 0.01, 13.12], [-1.77, 3.57, 13.12], [-3.54, 2.87, 14.14], [-3.54, 0.7, 14.14], [0.0, 0.01, 16.19], [0.0, 3.57, 16.19], [-1.77, 2.87, 17.21], [-1.77, 0.7, 17.21], [-1.77, 0.01, 19.25], [-1.77, 3.57, 19.25], [-3.54, 2.87, 20.27], [-3.54, 0.7, 20.27], [0.0, 0.01, 22.32], [0.0, 3.57, 22.32], [-1.77, 2.87, 23.34], [-1.77, 0.7, 23.34], [-1.76, 0.01, 25.37], [-1.77, 3.56, 25.39], [-3.54, 2.84, 26.39], [-3.54, 0.69, 26.34], [-0.05, 0.05, 28.45], [-0.02, 3.61, 28.49], [-1.78, 2.77, 29.41], [-1.81, 0.69, 29.4], [-8.85, 5.55, 7.29], [-8.85, 3.54, 7.0], [0.0, 2.88, 7.93], [-0.0, 0.72, 8.01], [-7.08, 5.71, 10.12], [-7.08, 3.56, 10.05], [-8.85, 2.89, 11.06], [-8.85, 0.71, 11.08], [-8.85, 0.01, 13.12], [-8.85, 3.57, 13.12], [-10.62, 2.87, 14.14], [-10.62, 0.7, 14.14], [-7.08, 0.01, 16.19], [-7.08, 3.57, 16.19], [-8.85, 2.87, 17.21], [-8.85, 0.7, 17.21], [-8.85, 0.01, 19.25], [-8.85, 3.57, 19.25], [-10.62, 2.87, 20.27], [-10.62, 0.7, 20.27], [-7.08, 0.01, 22.32], [-7.08, 3.57, 22.32], [-8.85, 2.87, 23.34], [-8.85, 0.7, 23.34], [-8.86, 0.02, 25.38], [-8.86, 3.57, 25.4], [-10.62, 2.87, 26.42], [-10.62, 0.71, 26.38], [-7.11, 0.04, 28.46], [-7.08, 3.6, 28.47], [-8.86, 2.91, 29.41], [-8.87, 0.82, 29.35], [-9.95, 0.37, 57.02], [-0.7, 4.49, 56.96], [-8.56, 1.97, 56.96], [-7.29, 0.37, 55.43], [-9.94, 3.23, 55.41], [-0.61, 1.85, 53.87], [-8.65, 4.6, 53.87], [-7.28, 3.22, 52.65], [-9.94, 0.36, 52.7], [-8.59, 1.75, 51.46], [-0.68, 4.71, 51.46], [-9.95, 3.23, 49.92], [-7.29, 0.37, 49.94], [-8.58, 4.72, 48.39], [-0.69, 1.74, 48.39], [-9.94, 0.37, 47.16], [-7.29, 3.23, 47.2], [-0.62, 4.61, 45.97], [-8.65, 1.85, 45.97], [-7.29, 0.37, 44.43], [-9.94, 3.23, 44.44], [-0.61, 1.86, 42.9], [-8.66, 4.6, 42.9], [-7.29, 3.23, 41.67], [-9.94, 0.37, 41.71], [-8.59, 1.75, 40.48], [-0.68, 4.71, 40.48], [-9.95, 3.23, 38.93], [-7.29, 0.37, 38.95], [-8.58, 4.72, 37.41], [-0.69, 1.74, 37.41], [-9.94, 0.37, 36.18], [-7.29, 3.22, 36.22], [-0.62, 4.64, 34.97], [-8.61, 1.8, 34.98], [-2.03, 0.34, 33.37], [-9.96, 3.18, 33.51], [-0.62, 1.86, 31.94], [-8.67, 4.4, 31.83], [-9.59, 0.6, 31.15], [-4.64, 0.37, 57.02], [-6.01, 4.49, 56.96], [-3.25, 1.97, 56.96], [-1.98, 0.37, 55.43], [-4.63, 3.23, 55.41], [-5.92, 1.85, 53.87], [-3.34, 4.6, 53.87], [-1.97, 3.22, 52.65], [-4.63, 0.36, 52.7], [-3.28, 1.75, 51.46], [-5.99, 4.71, 51.46], [-4.63, 3.23, 49.92], [-1.98, 0.37, 49.94], [-3.27, 4.72, 48.39], [-6.0, 1.74, 48.39], [-4.63, 0.37, 47.16], [-1.98, 3.23, 47.2], [-5.93, 4.61, 45.97], [-3.34, 1.85, 45.97], [-1.98, 0.37, 44.43], [-4.63, 3.23, 44.44], [-5.92, 1.86, 42.9], [-3.34, 4.6, 42.9], [-1.98, 3.23, 41.67], [-4.63, 0.37, 41.71], [-3.28, 1.75, 40.48], [-5.99, 4.71, 40.48], [-4.63, 3.23, 38.93], [-1.98, 0.37, 38.95], [-3.27, 4.72, 37.41], [-6.0, 1.74, 37.41], [-4.64, 0.36, 36.18], [-1.96, 3.25, 36.22], [-5.98, 4.67, 34.99], [-3.32, 1.83, 35.01], [-7.34, 0.32, 33.31], [-4.63, 3.25, 33.56], [-5.9, 1.94, 31.98], [-3.32, 4.46, 31.92], [-4.79, 0.06, 31.01]], "largest_force_eV_per_A": 0.071}, "notes_on_the_results": {"known_limit": "Our DFT code often warns that a k-mesh, which is shifted off Γ, lacks the crystal's symmetry. For 107 bulk crystals with that warning, the HSE06 gaps were within 0.1 eV of VASP's. Its effect on the slabs is untested. ", "warnings": ["r²SCAN all but closes InN's gap, so its edges are less sure.", "Cu₂CdSnS₄'s bare levels, and so the dipole, are those of its partly filled plane, and may be far from a real surface's. So may the line-up, where the crystals hardly bond.", "In r²SCAN's narrower gaps the two crystals' bands overlap, so charge that passes between them may make the offsets too small."]}, "run_times": ["structure search with the learned potential PET-MAD and D3 (176 atoms): 352 s on 16 vCPUs (AMD EPYC).", "r²SCAN+rVV10 potentials and edges of a bulk crystal in our DFT code, 2 runs (4 to 8 atoms): 4 to 5 s each on 16 vCPUs (AMD EPYC).", "HSE06 band edges of a bulk crystal in our DFT code, 2 runs (4 to 8 atoms): 6 to 10 s each on 16 vCPUs (AMD EPYC).", "r²SCAN+rVV10 relaxation of a slab in our DFT code, 3 runs (80 to 176 atoms): 79 to 657 s each on 16 vCPUs (AMD EPYC, Intel Xeon).", "r²SCAN+rVV10 single point of a slab in our DFT code, 3 runs (80 to 176 atoms): 36 to 273 s each on 16 vCPUs (AMD EPYC, Intel Xeon)."]}